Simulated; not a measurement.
{"series": "Local modes of P_Si–H_i(-2) across hosts", "what_changes": "the host", "about": "These values are gathered from the members' own records, and the series may have further members that aren't given here. A pair of members is compared in the methods that have both. The methods disagree on it if two put it in opposite orders, each by more than any stated margin, and it's otherwise too close to tell if one is within that margin. Signs are counted likewise. A percentage is null where the mean size is within the margin. Agreement between methods doesn't show that they're right.", "quantities": [{"quantity": "the harmonic wavenumber of the highest local vibrational mode of the defect's light atoms and their neighbours, in cm⁻¹", "methods_and_checks": ["Plane-wave PAW DFT in VASP, by finite displacements, in cells of 64 to 224 sites. Each method relaxes the defect itself, on one fixed lattice. A mode counts as local only outside the host's phonon bands, so a defect with none may still vibrate faster than one whose mode lies in a gap between them. Another method's value is for the mode that is highest in r²SCAN, though it may not be that method's own highest. It's r²SCAN's value times their ratio, which may be from a smaller cell or fewer k-points. A small v is a vacancy. For modes of H, r²SCAN passed a check against 43 measured lines, mostly stretches, in Si, Ge, III–V and II–VI compounds and oxides. Taking the anharmonic fundamental where one is given, it was 3.3% off on average and 12% at worst, and its changes between defects in one host were 15% off, with the right sign in all 61 that were over 3%. Ten of those stretches have only a harmonic value, which was 5% too high on average. With the same anharmonic shifts, HSE06 was about 4% off (mostly too high), PBEsol 6% (mostly too low) and RPBE 3%."], "members": [{"member": "hafnon, HfSiO₄", "note": "In r²SCAN it lies 84% above the host's phonon bands. The light atom with the largest share is H (97%), which is nearest to Si at 1.56 Å and Si at 1.74 Å. Its form may be metastable in r²SCAN.", "r²SCAN": 2059.0, "HSE06": 2080.0, "PBEsol": 2006.0, "RPBE": 2022.0}, {"member": "orthorhombic Si₂N₂O", "note": "In r²SCAN it lies 112% above the host's phonon bands. The light atom with the largest share is H (91%), which is nearest to N at 1.07 Å. It's sensitive to the cell's size.", "r²SCAN": 2557.0, "PBEsol": 1881.0, "RPBE": 2424.0}, {"member": "zircon, ZrSiO₄", "note": "In r²SCAN it lies 131% above the host's phonon bands. The light atom with the largest share is H (97%), which is nearest to P at 1.39 Å. Its form may be metastable in r²SCAN.", "r²SCAN": 2552.0, "HSE06": 2598.0, "PBEsol": 2400.0, "RPBE": 2447.0}, {"member": "β-Si₃N₄", "note": "In r²SCAN it lies 196% above the host's phonon bands. The light atom with the largest share is H (93%), which is nearest to N at 1.02 Å.", "r²SCAN": 3323.0, "HSE06": 3364.0, "PBEsol": 3075.0, "RPBE": 3224.0}], "agreement": {"margin": 10.0, "all methods": {"on_each_member's_sign": {"agree": 4, "disagree": 0}, "on_each_pair's_order": {"agree": 4, "disagree": 1, "too_close_to_tell": 1}}, "PBEsol against r²SCAN": {"on_each_member's_sign": {"agree": 4, "disagree": 0}, "on_each_pair's_order": {"agree": 4, "disagree": 1, "too_close_to_tell": 1}, "mean_difference": -282.0, "mean_absolute_difference_as_percent_of_the_mean_size": 10.8, "mean_absolute_difference_in_changes_between_members_as_percent_of_their_mean_size": 51.8}, "RPBE against r²SCAN": {"on_each_member's_sign": {"agree": 4, "disagree": 0}, "on_each_pair's_order": {"agree": 5, "disagree": 0, "too_close_to_tell": 1}, "mean_difference": -93.5, "mean_absolute_difference_as_percent_of_the_mean_size": 3.6, "mean_absolute_difference_in_changes_between_members_as_percent_of_their_mean_size": 7.7}, "HSE06 against r²SCAN": {"on_each_member's_sign": {"agree": 3, "disagree": 0}, "on_each_pair's_order": {"agree": 3, "disagree": 0}, "mean_difference": 36.0, "mean_absolute_difference_as_percent_of_the_mean_size": 1.4, "mean_absolute_difference_in_changes_between_members_as_percent_of_their_mean_size": 2.0}}}]}